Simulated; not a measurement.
{"reaction": "Hf(CH3O)4 + HCl → Hf(CH3O)3Cl + CH3OH", "what": "Protolysis in the gas: the Cl of HCl takes the place of CH3O on Hf, and that leaves with its H.", "about": "One reaction of two uncharged molecules in the gas. The first is a precursor for atomic layer or chemical vapour deposition, a fragment of one or the product of its earlier exchanges, and the other a co-reactant, etchant, by-product or radical that it may meet. Such reactions run where doses overlap, and are only analogues of those on a surface. The reaction was listed by rule, so the same pair may react faster in another way, and its molecules may never have been made. Each is taken as a monomer, though some, such as BH3 and many of Al's, dimerise. Formulas show which atoms are joined, and no multiple bonds.", "method": {"program": "PySCF 2.15.1, in Gaussian basis sets with density fitting. Elements beyond Kr have scalar-relativistic core potentials, and lighter ones no relativity.", "search": "The learned potential OrbMol-v2 searched each molecule's shapes, conformers and spins. It sought the path from random guesses with the bonds half made, and by drawing the free molecules together, and followed each saddle down on both sides. Isomers of one complex are taken to interconvert freely.", "structures": "The lowest few forms of each molecule and the lowest path's saddles were relaxed in ωB97X-D3(BJ), in def2-TZVP with def2-SVP on C and H. So were that path's intermediates, and the reactants' complex and the deepest one where the potential binds them by over 34 kJ/mol, in one whole spin. That functional also gave the harmonic vibrations (by finite differences), the dipoles, the Mayer bond orders and the Hirshfeld charges, whose free atoms are spherical, spin-restricted Hartree–Fock ones.", "energies": "Single points on those structures in def2-TZVPD, with no counterpoise correction. ωB97M-V is the main method, and each molecule has the spin that is lowest in it. Open shells are unrestricted, and so is a singlet saddle, pair's complex or molecule with a partly filled d shell, where ωB97X-D3(BJ) finds that lower. Those states were tested for stability only in that functional, from which the others start. The d⁰ molecules of Cr, Ru and Os were tested too, unless a doubt says otherwise, but are taken as open shells only where all four functionals prefer that by 8 kJ/mol or more, since exact exchange favours it. Other singlet molecules are restricted and untested. r²SCAN has no exact exchange, and usually puts barriers too low. Spin–orbit coupling is left out, but for the levels of free O, OH and halogen atoms, which are from separate first-order PBE0 runs in our DFT code.", "CCSD(T)": "On restricted Hartree–Fock orbitals with a frozen core, in def2-TZVPP, plus MP2's change on going to def2-QZVPP. It isn't extrapolated to a complete basis. Transition metals' outer s and p shells, and the d shells of Ga to Br and In to I, are correlated in these valence bases with no counterpoise correction, which overbinds their saddles and complexes (by up to 26 kJ/mol, or 39%, in a few tests in MP2).", "thermal_terms": "Ideal gases at 1 bar, of rigid rotors with unscaled harmonic vibrations, each in one conformer. The entropy of modes under about 100 cm⁻¹ is damped by Grimme's formula. All the methods share these terms."}, "known_errors": ["Against measurements on small molecules, ωB97M-V missed three of our five marks. Its reaction enthalpies are off by 7 kJ/mol on average (8%) in 27 cases with no transition metal, which passed, and by 20 (24%) in 14 with one, which missed. Its 16 rates of abstraction are off threefold on average, which passed. Its 12 other rates are off twentyfold, and their changes between like cases by 106%, which missed. The worst are its only two of transition metals: Ti(NMe2)4 with NH3 is ten million times too slow, for no known reason, and Fe(CO)4 with H2, which changes spin, 20,000 times too fast. Its 20 activation energies are off by 7 kJ/mol (42%), which missed. In that order CCSD(T), which lacks that Ti case, is off by 6%, 16%, elevenfold, eightfold and 21%. Four more cases have no calculated rate. Nearly all the rates are of silanes and germanes, and none is of Mo, W, Ru, Rh or Ir, nor of an exchange between centres, a silylation, an addition to an oxo or a transfer of O.", "In 47 random cases with a rate, most of them small, a separate search from other random starts gave one over ten times higher in 1 (2%), by 300,000 times, and over ten times lower in 2.", "DFT refines only the potential's lowest saddle for a stage, unless that fails. "], "molecules": {"Hf(CH3O)4": {"spin": "singlet", "reacting_bonds": ["Hf–O 1.93 Å, order 0.98"], "charges_e": ["Hf +0.88"], "dipole_D": 0.02, "symmetry_number": 12}, "HCl": {"spin": "singlet", "reacting_bonds": ["H–Cl 1.28 Å, order 0.99"], "dipole_D": 1.26, "symmetry_number": 1}, "Hf(CH3O)3Cl": {"spin": "singlet", "reacting_bonds": ["Hf–Cl 2.38 Å, order 0.97"], "charges_e": ["Hf +0.82"], "dipole_D": 3.66, "symmetry_number": 3}, "CH3OH": {"spin": "singlet", "reacting_bonds": ["H–O 0.96 Å, order 0.98"], "dipole_D": 1.78, "symmetry_number": 1}}, "reaction_enthalpy_at_298_K_kJ_mol": {"ωB97M-V": -36.2, "PW6B95-D3(BJ)": -37.2, "PBE0-D3(BJ)": -40.4, "r²SCAN-D4": -38.2, "CCSD(T)": -34.0, "range": "6.4 kJ/mol, 17% of their mean size", "signs": "agree"}, "of_which_zero_point_kJ_mol": 13.0, "reaction_entropy_at_298_K_J_mol_K": 17.2, "ωB97M-V_reaction_free_energy_at_1_bar_kJ_mol": {"100 °C": -43.5, "200 °C": -46.4, "300 °C": -49.4, "400 °C": -52.4}, "paths": [{"whole_spin": "singlet", "tries": 224, "path": "The lowest found, which DFT didn't confirm whole, so it has no rate. A lower one may exist.", "stages": [{"no_saddle_in_DFT": "The potential has one between the reactants' complex and the products' complex. DFT converged no saddle from it.", "electronic_energy_of_the_potentials_saddle_over_the_free_reactants_kJ_mol": {"ωB97M-V": -25.6, "PW6B95-D3(BJ)": -24.3, "PBE0-D3(BJ)": -30.8, "r²SCAN-D4": -36.8, "range": "12.5 kJ/mol, 43% of their mean size", "signs": "agree"}}], "lowest_complexes_found": [{"what": "the products' complex", "enthalpy_over_the_free_reactants_at_298_K_kJ_mol": {"ωB97M-V": -96.4, "PW6B95-D3(BJ)": -89.3, "PBE0-D3(BJ)": -93.4, "r²SCAN-D4": -97.7, "range": "8.4 kJ/mol, 9% of their mean size", "signs": "agree"}, "entropy_at_298_K_J_mol_K": -134.4, "parting": ["Hf–O 2.33 Å, order 0.30", "H–Cl 2.65 Å, order 0.03"], "forming": ["Hf–Cl 2.44 Å, order 0.84", "H–O 0.97 Å, order 0.94"], "charge_on_the_first_reactants_atoms_e": 0.11}]}], "run_times": ["search over shapes, conformers and spins, with the learned potential OrbMol-v2, 4 runs (2 to 21 atoms): 10 to 63 s each on 4 vCPUs (AMD EPYC).", "ωB97X-D3(BJ) relaxations and vibrations, and single points in four functionals, in PySCF, 2 runs (17 to 21 atoms): 787 to 1,650 s each on 8 vCPUs (AMD EPYC).", "ωB97X-D3(BJ) relaxations and vibrations, and single points in four functionals, in PySCF, 2 runs (2 to 6 atoms): 8 to 31 s each on 4 vCPUs (AMD EPYC).", "search for a reaction's path, with the learned potential OrbMol-v2, 2 runs (23 atoms): 694 to 763 s each on 16 vCPUs (AMD EPYC).", "ωB97X-D3(BJ) saddle search and vibrations, and single points in four functionals, in PySCF (23 atoms): 6,856 s on 16 vCPUs (AMD EPYC).", "ωB97X-D3(BJ) relaxation of a complex, its vibrations, and single points in four functionals, in PySCF (23 atoms): 1,952 s on 16 vCPUs (AMD EPYC).", "CCSD(T) in a triple-zeta basis, and MP2 in that and a quadruple-zeta one, in PySCF, 2 runs (17 to 21 atoms): 2,872 to 6,277 s each on 32 vCPUs (AMD EPYC).", "CCSD(T) in a triple-zeta basis, and MP2 in that and a quadruple-zeta one, in PySCF, 2 runs (2 to 6 atoms): 4 to 21 s each on 4 vCPUs (AMD EPYC)."]}